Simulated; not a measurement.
{"reaction": "Ti(CH3)Cl3 + HCOOH → Ti(HCOO)Cl3 + CH4", "what": "Protolysis in the gas: the HCOO of HCOOH takes the place of CH3 on Ti, and that leaves with its H.", "abbreviations": {"HCOO": "formate"}, "about": "One reaction of two uncharged molecules in the gas. The first is a precursor for atomic layer or chemical vapour deposition, a fragment of one or the product of its earlier exchanges, and the other a co-reactant, etchant, by-product or radical that it may meet. Such reactions run where doses overlap, and are only analogues of those on a surface. The reaction was listed by rule, so the same pair may react faster in another way, and its molecules may never have been made. Each is taken as a monomer, though some, such as BH3 and many of Al's, dimerise. Formulas show which atoms are joined, and no multiple bonds.", "method": {"program": "PySCF 2.15.1, in Gaussian basis sets with density fitting. Elements beyond Kr have scalar-relativistic core potentials, and lighter ones no relativity.", "search": "The learned potential OrbMol-v2 searched each molecule's shapes, conformers and spins. It sought the path from random guesses with the bonds half made, and by drawing the free molecules together, and followed each saddle down on both sides. Isomers of one complex are taken to interconvert freely.", "structures": "The lowest few forms of each molecule and the lowest path's saddles were relaxed in ωB97X-D3(BJ), in def2-TZVP with def2-SVP on C and H. So were that path's intermediates, and the reactants' complex and the deepest one where the potential binds them by over 34 kJ/mol, in one whole spin. That functional also gave the harmonic vibrations (by finite differences), the dipoles, the Mayer bond orders and the Hirshfeld charges, whose free atoms are spherical, spin-restricted Hartree–Fock ones.", "energies": "Single points on those structures in def2-TZVPD, with no counterpoise correction. ωB97M-V is the main method, and each molecule has the spin that is lowest in it. Open shells are unrestricted, and so is a singlet saddle, pair's complex or molecule with a partly filled d shell, where ωB97X-D3(BJ) finds that lower. Those states were tested for stability only in that functional, from which the others start. The d⁰ molecules of Cr, Ru and Os were tested too, unless a doubt says otherwise, but are taken as open shells only where all four functionals prefer that by 8 kJ/mol or more, since exact exchange favours it. Other singlet molecules are restricted and untested. r²SCAN has no exact exchange, and usually puts barriers too low. Spin–orbit coupling is left out, but for the levels of free O, OH and halogen atoms, which are from separate first-order PBE0 runs in our DFT code.", "CCSD(T)": "On restricted Hartree–Fock orbitals with a frozen core, in def2-TZVPP, plus MP2's change on going to def2-QZVPP. It isn't extrapolated to a complete basis. Transition metals' outer s and p shells, and the d shells of Ga to Br and In to I, are correlated in these valence bases with no counterpoise correction, which overbinds their saddles and complexes (by up to 26 kJ/mol, or 39%, in a few tests in MP2).", "thermal_terms": "Ideal gases at 1 bar, of rigid rotors with unscaled harmonic vibrations, each in one conformer. The entropy of modes under about 100 cm⁻¹ is damped by Grimme's formula. All the methods share these terms.", "rates": "Transition-state theory from the free reactants over each saddle, with Eckart's tunnelling. That is in series with their meeting, as hard spheres 5 Å across, and with the products' parting, by detailed balance with such a meeting (or for a single product, with its falling apart at kT/h). They're forward rates, in the limit of high pressure, with any complex in a steady state. An error of 10 kJ/mol changes one eightfold at 300 °C. The shared entropies' error can be tenfold too, and isn't in the spread."}, "known_errors": ["Against measurements on small molecules, ωB97M-V missed three of our five marks. Its reaction enthalpies are off by 7 kJ/mol on average (8%) in 27 cases with no transition metal, which passed, and by 20 (24%) in 14 with one, which missed. Its 16 rates of abstraction are off threefold on average, which passed. Its 12 other rates are off twentyfold, and their changes between like cases by 106%, which missed. The worst are its only two of transition metals: Ti(NMe2)4 with NH3 is ten million times too slow, for no known reason, and Fe(CO)4 with H2, which changes spin, 20,000 times too fast. Its 20 activation energies are off by 7 kJ/mol (42%), which missed. In that order CCSD(T), which lacks that Ti case, is off by 6%, 16%, elevenfold, eightfold and 21%. Four more cases have no calculated rate. Nearly all the rates are of silanes and germanes, and none is of Mo, W, Ru, Rh or Ir, nor of an exchange between centres, a silylation, an addition to an oxo or a transfer of O.", "In 47 random cases with a rate, most of them small, a separate search from other random starts gave one over ten times higher in 1 (2%), by 300,000 times, and over ten times lower in 2.", "DFT refines only the potential's lowest saddle for a stage, unless that fails. "], "molecules": {"Ti(CH3)Cl3": {"spin": "singlet", "reacting_bonds": ["Ti–C 2.01 Å, order 1.20"], "dipole_D": 1.74, "symmetry_number": 3}, "HCOOH": {"spin": "singlet", "reacting_bonds": ["H–O 0.97 Å, order 0.95"], "dipole_D": 1.52, "symmetry_number": 1}, "Ti(HCOO)Cl3": {"spin": "singlet", "reacting_bonds": ["Ti–O 2.00 Å, order 0.67; summed over that group's 2 donor atoms, 1.17"], "dipole_D": 2.71, "symmetry_number": 1}, "CH4": {"spin": "singlet", "reacting_bonds": ["H–C 1.10 Å, order 1.00"], "dipole_D": 0.0, "symmetry_number": 12}}, "reaction_enthalpy_at_298_K_kJ_mol": {"ωB97M-V": -130.0, "PW6B95-D3(BJ)": -138.1, "PBE0-D3(BJ)": -131.3, "r²SCAN-D4": -148.9, "CCSD(T)": -140.3, "range": "18.9 kJ/mol, 14% of their mean size", "signs": "agree"}, "of_which_zero_point_kJ_mol": 0.1, "reaction_entropy_at_298_K_J_mol_K": -31.5, "ωB97M-V_reaction_free_energy_at_1_bar_kJ_mol": {"100 °C": -117.9, "200 °C": -114.2, "300 °C": -110.3, "400 °C": -106.2}, "paths": [{"whole_spin": "singlet", "tries": 192, "path": "The lowest found. A lower one may exist.", "stages": [{"saddle_between": "the reactants' complex and the products' complex, by descents in DFT", "imaginary_mode_cm-1": "1275i", "enthalpy_over_the_free_reactants_at_298_K_kJ_mol": {"ωB97M-V": 32.4, "PW6B95-D3(BJ)": 25.4, "PBE0-D3(BJ)": 16.8, "r²SCAN-D4": 1.3, "CCSD(T)": 25.2, "range": "31.1 kJ/mol, 154% of their mean size", "signs": "too near zero to tell"}, "of_which_zero_point_kJ_mol": -1.6, "entropy_at_298_K_J_mol_K": -182.8, "parting": ["Ti–C 2.25 Å, order 0.78", "H–O 1.20 Å, order 0.49"], "forming": ["Ti–O 2.06 Å, order 0.54; summed over that group's 2 donor atoms, 0.59", "H–C 1.44 Å, order 0.37"], "charge_on_the_first_reactants_atoms_e": -0.05, "structure_Å": "Ti 0.00 0.00 0.00; C 0.89 1.19 -1.68; H 1.72 0.57 -1.30; H 0.88 0.97 -2.76; H 1.19 2.23 -1.51; Cl -1.92 0.01 1.07; Cl 0.97 1.51 1.28; Cl 1.18 -1.77 0.39; O -1.02 -0.87 -1.57; C -1.76 -0.12 -2.25; H -2.54 -0.58 -2.89; O -1.65 1.14 -2.24; H -0.54 1.26 -1.79"}], "lowest_complexes_found": [{"what": "the reactants' complex", "enthalpy_over_the_free_reactants_at_298_K_kJ_mol": {"ωB97M-V": -41.2, "PW6B95-D3(BJ)": -38.9, "PBE0-D3(BJ)": -40.7, "r²SCAN-D4": -42.6, "range": "3.7 kJ/mol, 9% of their mean size", "signs": "agree"}, "entropy_at_298_K_J_mol_K": -155.5, "parting": ["Ti–C 2.04 Å, order 1.19", "H–O 0.99 Å, order 0.87"], "forming": ["Ti–O 2.21 Å, order 0.28", "H–C 4.39 Å, order 0.00"], "other_bonds_between_the_two": ["Cl–H 2.06 Å, order 0.16"], "charge_on_the_first_reactants_atoms_e": -0.17}]}], "rates": {"°C": [100, 200, 300, 400], "log10_rate_constant_cm3_per_molecule_and_s": {"ωB97M-V": [-20.1, -19.1, -18.5, -18.0], "PW6B95-D3(BJ)": [-19.1, -18.4, -17.8, -17.4], "PBE0-D3(BJ)": [-17.9, -17.4, -17.0, -16.7], "r²SCAN-D4": [-16.0, -15.9, -15.7, -15.6], "CCSD(T)": [-19.1, -18.3, -17.8, -17.4], "range": [4.1, 3.2, 2.8, 2.4]}, "ωB97M-V_log10_chance_per_collision": [-10.6, -9.7, -9.1, -8.6], "ωB97M-V_limited_at_300_°C_by": "a saddle", "ωB97M-V_tunnelling_factor_at_the_highest_saddle": [3.0, 1.9, 1.6, 1.4]}, "run_times": ["search over shapes, conformers and spins, with the learned potential OrbMol-v2, 4 runs (5 to 8 atoms): 9 to 36 s each on 4 vCPUs (AMD EPYC, Intel Xeon).", "ωB97X-D3(BJ) relaxations and vibrations, and single points in four functionals, in PySCF, 2 runs (8 atoms): 237 to 829 s each on 8 vCPUs (AMD EPYC).", "ωB97X-D3(BJ) relaxations and vibrations, and single points in four functionals, in PySCF, 2 runs (5 atoms): 15 to 63 s each on 4 vCPUs (AMD EPYC).", "search for a reaction's path, with the learned potential OrbMol-v2, 2 runs (13 atoms): 328 to 830 s each on 16 vCPUs (AMD EPYC).", "ωB97X-D3(BJ) saddle search and vibrations, and single points in four functionals, in PySCF (13 atoms): 2,034 s on 8 vCPUs (Intel Xeon).", "ωB97X-D3(BJ) relaxation of a complex, its vibrations, and single points in four functionals, in PySCF (13 atoms): 1,403 s on 8 vCPUs (AMD EPYC).", "CCSD(T) in a triple-zeta basis, and MP2 in that and a quadruple-zeta one, in PySCF (13 atoms): 3,706 s on 32 vCPUs (Intel Xeon).", "CCSD(T) in a triple-zeta basis, and MP2 in that and a quadruple-zeta one, in PySCF (8 atoms): 796 s on 8 vCPUs (AMD EPYC).", "CCSD(T) in a triple-zeta basis, and MP2 in that and a quadruple-zeta one, in PySCF, 2 runs (5 atoms): 7 to 26 s each on 4 vCPUs (AMD EPYC).", "CCSD(T) in a triple-zeta basis, and MP2 in that and a quadruple-zeta one, in PySCF (8 atoms): 1,530 s on 16 vCPUs (AMD EPYC)."]}